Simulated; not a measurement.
{"subject": "Segregation of Cl to the Σ11 (113)[1-10] symmetric tilt boundary of Rh (fcc)", "series": ["Guests at the Σ11 (113)[1-10] symmetric tilt boundary of Rh (fcc), in which the guest changes", "Cl at the grain boundaries of Rh (fcc), in which the boundary changes", "Cl at the Σ11 (113)[1-10] symmetric tilt boundary of fcc metals, in which the host changes"], "method": "Plane-wave PAW r²SCAN, at a cutoff of 450 eV, with no spin–orbit coupling, zero-point energy or entropy. The periodic cell has 168 sites and one guest for every 0.84 nm² of the boundary, 8.9 Å from its images. Its size is fixed, and its second boundary, whose atoms are held, is 13.9 Å away. The learned potential PET-MAD proposed forms at the boundary from 46 starts. r²SCAN relaxed 5 of those forms, mostly the likeliest to be lowest. The perfect crystal, in a cell of 108 sites, was searched likewise. The starts had the guest both on sites and in holes, and an atom that it replaces goes to the perfect crystal. A guest beside a vacancy wasn't tried, and a large one may lie lower there. Relaxations ran to 0.015 eV/Å, looser than the program's default, on 5 k-points with a Gaussian smearing of 0.25 eV. Each energy is a single point on 24 k-points, at a smearing of 0.15 eV, with a search for lower electronic states, extrapolated to no smearing. In those the program solves a few k-points and interpolates to the rest, which isn't its default, and the search's trials take a coarser mesh. The other cells' meshes are about as dense. The other methods are such single points on r²SCAN's lowest structures, scaled to their own volume of Rh: PBEsol (390 eV, lengths × 0.9943) and RPBE (390 eV, lengths × 1.0142). Neighbours are an element's atoms up to 1.25 times as far as its nearest. A segregation energy is a form's energy less that of the guest's lowest form in the perfect crystal, so a negative one means that the boundary binds it. Whether the guest would dissolve or precipitate isn't tested.", "known_errors": "In our tests on 14 cases in metals, twice the area moved the lowest segregation energy by 0.04 eV on average (6% of the mean size, and at most 0.20 eV), and the change in the work of separation by 0.05 eV on average (5% of the mean size, and at most 0.39 eV). Harder searches on other potentials found a form over 0.05 eV lower, in the bulk or at the boundary, in none of 40 random cases, and on the faces in 1 of 40.", "lab_check": "This sort missed its lab check, of segregation energies in metals. Differences between guests' enthalpies in one metal were off by 0.43 eV, or 139% of their measured size. The median of three of our higher-energy boundaries stood for a polycrystal. Ours is the lowest site's energy at 0 K, while a measurement is made hot, and averages over many sites.", "clean_boundary": {"method": "r²SCAN", "crystal": "fcc", "sigma": 11, "disorientation_deg": 50.48, "energy_J_m2": 0.515, "excess_volume_A": 0.12, "work_of_separation_J_m2": 4.86, "roomiest_hole_radius_A": 2.05, "roomiest_hole_radius_in_the_bulk_A": 1.9, "repeat_in_coincidence_cells": 1, "found_by": "A search of 3,020 trials on interatomic potentials, ranked by the learned PET-MAD, varied the grains' slide, the boundary's number of atoms and its repeat, at the crystal's composition. r²SCAN relaxed the lowest candidates, and this is the lowest of those that ended soundly, or the simplest that ties with it."}, "in_the_perfect_crystal": [{"form": "in place of Rh", "r²SCAN": {"site_without_the_guest": {"neighbours": "12 Rh at a mean 2.69 Å", "Voronoi_volume_A3": 13.7}, "guest_off_that_site_A": 0.48, "guest_to_neighbours_A": {"Rh": [2.37, 2.37, 2.41, 2.74, 2.74, 2.78, 2.78, 2.82, 2.82]}, "guest_Voronoi_volume_A3": 14.3, "largest_move_of_the_host_A": 0.08, "guest_Bader_charge_e": -0.4}}], "at_the_boundary": [{"form": "in place of Rh, 1.3 Å from the plane", "such_places_per_nm2": 16.7, "r²SCAN": {"site_without_the_guest": {"neighbours": "11 Rh at a mean 2.67 Å", "Voronoi_volume_A3": 14.1}, "guest_off_that_site_A": 0.53, "guest_to_neighbours_A": {"Rh": [2.35, 2.36, 2.46, 2.5, 2.74, 2.82]}, "guest_Voronoi_volume_A3": 14.9, "largest_move_of_the_host_A": 0.15, "guest_Bader_charge_e": -0.41, "segregation_energy_eV": -0.82}}, {"form": "in place of Rh, on the plane (the roomiest site)", "such_places_per_nm2": 8.35, "r²SCAN": {"site_without_the_guest": {"neighbours": "12 Rh at a mean 2.73 Å", "Voronoi_volume_A3": 14.5}, "guest_off_that_site_A": 0.58, "guest_to_neighbours_A": {"Rh": [2.38, 2.39, 2.46, 2.64, 2.64, 2.91, 2.91]}, "guest_Voronoi_volume_A3": 15.3, "largest_move_of_the_host_A": 0.09, "guest_Bader_charge_e": -0.4, "segregation_energy_eV": -0.58}}, {"form": "in place of Rh, 1.6 Å from the plane", "such_places_per_nm2": 16.7, "r²SCAN": {"site_without_the_guest": {"neighbours": "12 Rh at a mean 2.69 Å", "Voronoi_volume_A3": 13.8}, "guest_off_that_site_A": 0.71, "guest_to_neighbours_A": {"Rh": [2.34, 2.34, 2.35, 2.35, 2.73, 2.84, 2.85]}, "guest_Voronoi_volume_A3": 14.4, "largest_move_of_the_host_A": 0.13, "guest_Bader_charge_e": -0.4, "segregation_energy_eV": -0.35}}, {"form": "in place of Rh, 3.5 Å from the plane (the tightest site)", "such_places_per_nm2": 16.7, "r²SCAN": {"site_without_the_guest": {"neighbours": "12 Rh at a mean 2.68 Å", "Voronoi_volume_A3": 13.6}, "guest_off_that_site_A": 0.47, "guest_to_neighbours_A": {"Rh": [2.36, 2.37, 2.42, 2.7, 2.72, 2.77, 2.79, 2.87, 2.88]}, "guest_Voronoi_volume_A3": 14.2, "largest_move_of_the_host_A": 0.08, "guest_Bader_charge_e": -0.41, "segregation_energy_eV": -0.05}}, {"form": "interstitial, on the plane", "such_places_per_nm2": 8.35, "r²SCAN": {"nearest_site_of_the_clean_cell_A": 1.99, "guest_to_neighbours_A": {"Rh": [2.21, 2.21, 2.23, 2.23, 2.23, 2.23, 2.69, 2.69]}, "guest_Voronoi_volume_A3": 10.3, "largest_move_of_the_host_A": 0.23, "guest_Bader_charge_e": -0.47, "segregation_energy_eV": 0.92}}], "lowest_form": {"segregation_energy_eV": {"r²SCAN": -0.82, "PBEsol": -0.8, "RPBE": -0.74}, "agreement": "The methods agree on the sign. In r²SCAN, PBEsol and RPBE the boundary binds the guest. They span 0.08 eV, or 10% of the largest."}, "cohesion": {"method": "The cell is parted at the weakest cut that was found for the clean boundary (others may be as weak) by 13 Å of vacuum, with a dipole correction, and relaxed. The change in the work of separation is the guest's energy on the faces less that in its lowest form at the boundary (Rice and Wang's measure), so a positive one strengthens it and a negative one embrittles it. This is ideal brittle parting, with no plasticity, and it matters only as far as the guest gathers there. r²SCAN relaxed 3 of the potential's forms on the faces.", "lab_check": "This sort passed its lab check, of the sign of a guest's effect on cohesion in metals. Most of those measurements are loose, and the size of the change is unchecked.", "with_the_guest_in_its_lowest_form_on_or_just_under_either_face": {"form": "added, 2.0 Å beyond the outermost plane of a face", "r²SCAN": {"guest_to_neighbours_A": {"Rh": [2.35, 2.35]}, "largest_move_of_the_host_A": 0.09, "guest_Bader_charge_e": -0.45, "change_in_work_function_eV": 0.33, "segregation_energy_eV": -5.31}, "change_in_work_of_separation_eV_per_guest": {"r²SCAN": -4.48, "PBEsol": -4.38, "RPBE": -4.37}, "at_this_coverage": {"r²SCAN": {"J_m2": -0.86, "percent_of_the_clean_work": -17.6}}, "agreement": "The methods agree on the sign. In r²SCAN, PBEsol and RPBE it lowers the work of separation of the boundary. They span 0.11 eV, or 2% of the largest."}, "with_the_guest_left_where_that_cut_finds_it": {"form": "2.0 Å beyond the outermost plane of a face, with one Rh site left empty 4.8 Å away", "r²SCAN": {"site_without_the_guest": {"neighbours": "7 Rh at a mean 2.63 Å"}, "guest_off_that_site_A": 4.83, "guest_to_neighbours_A": {"Rh": [2.35, 2.35]}, "largest_move_of_the_host_A": 0.1, "guest_Bader_charge_e": -0.45, "change_in_work_function_eV": 0.26, "segregation_energy_eV": -4.92}, "change_in_work_of_separation_eV_per_guest": {"r²SCAN": -4.1, "PBEsol": -3.94, "RPBE": -4.04}, "at_this_coverage": {"r²SCAN": {"J_m2": -0.78, "percent_of_the_clean_work": -16.1}}, "agreement": "The methods agree on the sign. In r²SCAN, PBEsol and RPBE it lowers the work of this parting, which isn't the easiest. They span 0.16 eV, or 4% of the largest."}}, "structure": {"about": "The lowest form at the boundary, relaxed in r²SCAN, in Å, from the guest outwards. The boundary is normal to z.", "cell": [[9.406, 4.457, 0.0], [0.0, 8.913, 0.0], [0.0, 0.0, 27.75]], "atoms": "Cl 0.00 0.00 0.00; Rh 0.04 -0.54 2.29; Rh 0.04 2.09 1.10; Rh -1.36 1.58 -1.31; Rh 1.43 1.58 -1.31; Rh -2.69 -0.48 -0.21; Rh 2.77 -0.48 -0.21; Rh -1.32 -0.90 -2.49; Rh 1.39 -0.90 -2.49; Rh -1.33 -2.56 1.08; Rh 1.40 -2.56 1.08; Rh 0.04 -2.90 -1.26; Rh -2.67 1.96 1.06; Rh 2.73 1.95 1.06; Rh -2.65 -0.48 2.32; Rh 2.72 -0.48 2.32; Rh 0.04 1.14 -3.58; Rh -1.31 1.54 3.39; Rh 1.39 1.54 3.39; Rh -2.63 -2.89 -1.28; Rh 2.71 -2.89 -1.27; Rh 1.40 4.01 -0.21; Rh 0.04 3.58 -2.45; Rh 0.04 -2.92 3.39; Rh -4.01 1.56 -1.28; Rh 4.08 1.56 -1.28; Rh -2.66 1.15 -3.60; Rh 2.73 1.15 -3.60; Rh -4.00 -0.88 -2.47; Rh 1.39 3.98 2.34; Rh -1.30 -0.89 4.57; Rh -4.00 -2.51 1.07; Rh 4.07 -0.88 -2.47; Rh 1.37 -0.89 4.57; Rh 4.07 -2.51 1.07; Rh 0.04 -1.29 -4.74; Rh -1.30 -3.31 -3.59; Rh 1.38 -3.31 -3.59; Rh -1.33 -4.90 -0.21; Rh 2.72 3.57 -2.46; Rh -2.66 -2.91 3.40; Rh 2.73 -2.91 3.40; Rh -4.00 1.54 3.39; Rh 4.07 1.54 3.39; Rh -2.65 -1.29 -4.75; Rh -1.32 -4.93 2.34; Rh 2.73 -1.29 -4.75; Rh 4.08 4.00 -0.21; Rh 0.04 3.56 4.57; Rh 0.04 1.13 5.70; Rh -1.30 3.17 -4.74; Rh 1.38 3.17 -4.74; Rh -1.30 0.74 -5.89; Rh 1.38 0.74 -5.89; Rh -4.00 -0.89 4.57; Rh 4.07 3.98 2.33; Rh 4.07 -0.89 4.57; Rh -3.99 -3.31 -3.60; Rh -4.00 -4.91 -0.21; Rh -2.65 1.14 5.71; Rh 2.73 3.56 4.57; Rh 2.72 1.13 5.71; Rh -2.65 -5.34 -2.46; Rh -1.31 -3.32 5.71; Rh 1.38 -3.32 5.71; Rh -4.00 -4.93 2.33; Rh 0.04 -3.72 -5.89; Rh 0.04 -1.29 6.85; Rh 4.07 3.18 -4.75; Rh -3.99 0.74 -5.89; Rh 4.07 0.74 -5.89; Rh -1.30 -1.70 -7.04; Rh 1.38 -1.70 -7.04; Rh -2.64 -3.72 -5.89; Rh -2.65 -1.29 6.85; Rh 2.72 -1.29 6.85; Rh -2.66 -5.35 4.57; Rh 0.04 2.76 -7.03; Rh -1.31 3.16 6.85; Rh 1.38 3.16 6.85; Rh -4.00 -3.32 5.71; Rh 4.06 5.60 -3.60; Rh -2.65 2.76 -7.03; Rh 2.72 2.76 -7.03; Rh -1.31 0.73 8.00; Rh 1.38 0.73 8.00; Rh 0.04 0.33 -8.18; Rh -3.99 -1.69 -7.02; Rh 4.07 -1.69 -7.02; Rh 2.72 5.19 -5.89; Rh -3.99 -5.74 -4.75; Rh 4.07 3.16 6.85; Rh -2.65 0.33 -8.18; Rh 2.73 0.33 -8.18; Rh 0.04 -3.73 8.00; Rh 4.07 5.59 5.71; Rh -3.99 0.73 8.00; Rh 4.07 0.73 8.00; Rh -2.65 -3.73 8.00; Rh -1.30 -4.13 -8.18; Rh -1.31 -1.70 9.14; Rh 1.38 -1.70 9.14; Rh 0.04 -2.10 -9.31; Rh 0.04 2.75 9.14; Rh 1.38 4.78 -8.18; Rh -1.30 2.36 -9.31; Rh 1.38 2.36 -9.31; Rh -3.99 -5.75 6.85; Rh -2.65 -2.10 -9.31; Rh -2.65 2.75 9.14; Rh 2.73 5.19 8.00; Rh 2.73 -2.10 -9.31; Rh 2.73 2.75 9.14; Rh -3.99 -4.13 -8.18; Rh -3.99 -1.70 9.14; Rh 4.07 -1.70 9.14; Rh 0.04 0.32 10.29; Rh 4.07 4.78 -8.18; Rh -3.99 2.36 -9.31; Rh 4.07 2.36 -9.31; Rh -1.31 -0.08 -10.49; Rh 1.38 -0.08 -10.49; Rh -2.65 0.32 10.29; Rh 2.73 0.32 10.29; Rh -1.31 -4.13 10.29; Rh -3.99 -0.08 -10.49; Rh 4.07 -0.08 -10.49; Rh 0.04 4.38 -10.50; Rh 1.38 4.78 10.29; Rh 0.04 -2.10 11.43; Rh 2.73 4.38 -10.49; Rh 0.04 1.94 -11.55; Rh -2.65 -4.54 -10.50; Rh -1.30 2.36 11.43; Rh 1.38 2.36 11.43; Rh -3.99 -4.13 10.29; Rh -1.30 -2.52 -11.55; Rh 1.38 -2.52 -11.55; Rh -2.65 -2.10 11.43; Rh 2.73 -2.10 11.43; Rh -2.65 1.94 -11.55; Rh 2.73 1.94 -11.55; Rh 4.07 4.78 10.29; Rh -3.99 2.36 11.43; Rh 4.07 2.36 11.43; Rh -3.99 -2.52 -11.55; Rh 4.07 -2.52 -11.55; Rh -1.31 -0.08 12.61; Rh 1.38 -0.08 12.61; Rh 0.04 -0.49 -12.82; Rh -2.65 -0.49 -12.82; Rh 2.73 -0.49 -12.82; Rh -3.99 -0.08 12.61; Rh 4.07 -0.08 12.61; Rh 0.04 4.38 12.61; Rh 1.38 3.97 -12.82; Rh 2.73 4.38 12.61; Rh -2.65 -4.54 12.61; Rh -1.30 -4.95 -12.82; Rh 0.04 1.94 13.67; Rh -1.30 -2.52 13.67; Rh 1.38 -2.52 13.67; Rh 4.07 3.97 -12.82; Rh -2.65 1.94 13.67; Rh 2.73 1.94 13.67; Rh -3.99 -4.95 -12.82; Rh -3.99 -2.52 13.67; Rh 4.07 -2.52 13.67"}, "run_times": ["relaxations with the learned potential PET-MAD, which propose the guest's sites, 3 runs (108 to 168 atoms): 111 to 311 s each on 16 vCPUs (AMD EPYC).", "r²SCAN relaxation, 4 runs (108 to 109 atoms): 100 to 309 s each on 8 vCPUs (AMD EPYC).", "r²SCAN single point, with a search for lower electronic states, in the DFT code, 7 runs (108 to 169 atoms): 33 to 277 s each on one H200.", "r²SCAN single point, with a search for lower electronic states, in the DFT code, 4 runs (108 to 169 atoms): 35 to 80 s each on one H100.", "PBEsol stresses of the perfect crystal, for its lattice, in the DFT code (1 atoms): 6 s on 16 vCPUs (AMD EPYC).", "PBEsol single point, with a search for lower electronic states, in the DFT code, 4 runs (108 to 168 atoms): 20 to 46 s each on one H200.", "RPBE stresses of the perfect crystal, for its lattice, in the DFT code (1 atoms): 5 s on 16 vCPUs (AMD EPYC).", "RPBE single point, with a search for lower electronic states, in the DFT code, 3 runs (108 to 168 atoms): 22 to 51 s each on one H100.", "RPBE single point, with a search for lower electronic states, in the DFT code, 4 runs (108 to 169 atoms): 19 to 50 s each on one H200.", "r²SCAN relaxation, 6 runs (168 to 169 atoms): 11 to 20 s each on one H200.", "r²SCAN relaxation, 6 runs (168 to 169 atoms): 13 to 23 s each on one H100.", "PBEsol single point, with a search for lower electronic states, in the DFT code, 3 runs (168 to 169 atoms): 34 to 50 s each on one H100."]}